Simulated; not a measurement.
{"material": "P6₃/mmc Ti₃AlC₂(0001) on Pnma LaYO₃(110)", "family": "metals on semiconductors and insulators", "design": {"substrate": "LaYO3", "film": "Ti3AlC2", "fit": 1}, "method": "One abrupt interface between two stoichiometric slabs in vacuum, at 0 K, with the film strained to the substrate. Indices are on the axes of each space group's standard setting. Each crystal was relaxed beforehand in r²SCAN+rVV10 in VASP. The learned potential PET-MAD ranked its faces and endings, and with D3 chose the arrangement, and but for magnetic metals and some other magnets set the film's thinning and inner displacements and each slab's far face, which DFT holds as they are. r²SCAN+rVV10 in our DFT code (PAW, 480 eV, dipole correction) relaxed up to 6 Å on each side of the interface, and the same atoms of each slab alone, for up to three pairs of endings. The values are those of the pair with the highest work of separation less the cost of its two cuts, which is the potential's less what the bare slabs gain in DFT. Band edges are those of the unstrained bulk crystals in HSE06, plus any spin–orbit shift from r²SCAN in VASP, lined up by the atoms' potentials in each slab's middle, and followed to the interface along any field there.", "check_against_measurements": {"summary": "The barriers were compared with published measurements on 249 pairs, whatever face was measured and with a pair's two barriers related by its measured gap, and were 0.45 eV off for electrons and 0.53 for holes (root mean square), with the largest misses on wide gaps. Their differences between two substrates under one metal beat predicting none, though for electrons only narrowly without the gaps of over 5 eV, but those between two metals on one substrate didn't: they were 0.44 eV off against 0.38, though 70% of those measured at 0.2 eV or more had the right sign. The works were compared with those of 62 pairs, mostly from liquid drops on ceramics or glass and then raised by 28% (the median by which the solid metals' calculated surface energies exceed their liquids' measured surface tensions), and were 0.76 J/m² too high on average, most of all on nitrides, SiC and diamond, and their differences were worse than predicting none (1.04 against 0.54 J/m²). The dipole is unchecked. Where two metals' barriers were calculated to differ by 0.65 eV or more, the measured difference was typically a third of that, so a ranking of metals is the calculation's, and may not hold in real contacts. The 25 electron barriers that were calculated at 0.6 eV or less, with 1.5 eV or more for holes, were 0.5 eV too low on average. About a fifth of the library was added after this comparison: most of its magnets, ordered alloys and semimetals, every crystal of over 24 atoms, and those with Pr, Nd or a noble gas. Eleven electron barriers with those metals, seven of them Cr's, were then 0.77 eV off, or 0.43 without Cr on BN, which was 2.2 eV too low. Three more were stopped unfinished.", "properties": {"electron barrier": {"bar": "missed, with an error in a change of substrate of 0.63 eV, against a bar of 0.40 and 1.31 for predicting no change", "least_change_taken_as_resolved": "0.65 eV"}, "hole barrier": {"bar": "missed, with an error in a change of substrate of 0.80 eV, against a bar of 0.40 and 1.71 for predicting no change", "least_change_taken_as_resolved": "0.8 eV"}}, "failed": {"a barrier's change between two metals on one substrate": "an error of 0.44 eV, against a bar of 0.40 and 0.38 for predicting no change", "work of separation": "an error in a change of 1.04 J/m², against a bar of 0.45 and 0.54 for predicting no change"}}, "known_limit": "Against measurements of liquid metals on crystals with a gap, this method's works of separation did worse than predicting no change. They are those of ideal, clean faces, and can be many times the measured ones, above all on diamond, SiC and nitrides.", "warnings": ["Nothing tests how far the two crystals would react in time, or whether this interface could be grown. Other faces, endings or oxygen contents can give very different values."], "caution": "Some of these results are doubtful; see the notes after them.", "substrate": {"formula": "LaYO3", "space_group": "Pnma", "lattice_lengths_A": [6.075, 8.487, 5.868], "face": "(110)", "cells_in_the_ending": 1, "outer_planes_before_relaxing": "La, O₂ at 0.4 Å, O at 0.9 Å, Y₂ at 1.5 Å (the cut goes through a plane of LaO₃, and leaves it partly filled, with O₂)", "on_the_relaxed_bare_face": "each element's outermost atom lies at a depth of 0.0 Å for La, 0.2 Å for O and 1.3 Å for Y", "hse06_gap_eV": 6.36, "r2scan_rvv10_gap_without_spin_orbit_coupling_eV": 4.99, "spin_orbit_coupling_included": true, "bare_ionisation_energy_eV": 5.28, "bare_electron_affinity_eV": -1.08}, "film": {"formula": "Ti3AlC2", "space_group": "P6_3/mmc", "lattice_lengths_A": [3.067, 3.067, 18.604], "face": "(0001)", "cells_in_the_ending": 1, "outer_planes_before_relaxing": "Ti, C at 1.1 Å, Ti at 2.4 Å", "on_the_relaxed_bare_face": "each element's outermost atom lies at a depth of 0.0 Å for Ti, 1.1 Å for C and 7.1 Å for Al", "note": "The lattice lengths are the unstrained crystal's, and the bare levels the strained film's.", "bare_work_function_eV": 4.86}, "fit": "8 cells of Ti₃AlC₂(0001) on 1 of LaYO₃(110), with [11-20] along [001], in 61.2 Å² and 176 atoms; the film is strained by −1.8% and −4.3% in the plane and +1.8% along its normal", "values": {"electron_barrier_eV": 1.78, "hole_barrier_eV": 4.57, "work_of_separation_J_per_m2": 2.26, "shortest_distance_across_A": 2.07, "interface_dipole_eV": 4.16}, "standard_errors": {"electron_barrier_eV": 0.05, "hole_barrier_eV": 0.05, "interface_dipole_eV": 0.05}, "definitions": {"electron_barrier_eV": "The substrate's conduction edge less the Fermi level.", "hole_barrier_eV": "The Fermi level less the substrate's valence edge.", "work_of_separation_J_per_m2": "The energy to part the interface into two relaxed slabs, with the film still strained.", "shortest_distance_across_A": "The shortest distance between an atom of the substrate and one of the film.", "interface_dipole_eV": "How far joining raises the film's levels against the substrate's, from where a common vacuum level puts them.", "standard_errors": "Rough allowances for tied endings, a field in a slab, charge in r²SCAN's bands or a semimetal's gap on the k-mesh. They aren't statistical, and leave out the method's own error."}, "search": ["the learned potential PET-MAD, with D3's dispersion, relaxed 32 placings of 2 pairs of endings, and has a work of separation of 2.52 J/m² for this one", "LaYO₃ ends, before relaxing and in one cell of its face, in La, O₂ at 0.4 Å, O at 0.9 Å, Y₂ at 1.5 Å (the cut goes through a plane of LaO₃, and leaves it partly filled, with O₂)", "Ti₃AlC₂ ends, before relaxing and in one cell of its face, in Ti, C at 1.1 Å, Ti at 2.4 Å"], "other_endings": ["in the same DFT with Ti₃AlC₂ ending in Al, Ti at 2.3 Å, which ranks 1.00 J/m² behind: electron barrier 2.41 eV, hole barrier 3.95 eV, dipole +3.01 eV and work of separation 1.29 J/m², with a bare work function of 4.34 eV for Ti₃AlC₂ and Al–O nearest across (its joined cell's furthest atom, of La, moved 0.94 Å)"], "bonding": "shortest distance across 2.07 Å (Ti–O, the film's atom first); contacts within 1.17 times their covalent radii and 0.7 Å of both atoms' shortest: Ti–O 14.7 per nm² at 2.07–2.57 Å, Ti–Y 1.6 per nm² at 3.21 Å", "structure": {"cell_A": [[5.868, 0.0, 0.0], [0.0, 10.437, 0.0], [0.0, 0.0, 51.2]], "symbols": "La O O O Y Y O O La O O La O O Y Y O O La O O La O O Y Y O O La O O La O O Y Y O O La O O La O O Y Y O O La O O La O O Y Y O O La O O La O O Y Y O O La O O La O O Y Y O O O La Al Ti C Ti C Ti Al Ti C Ti C Ti Al Ti C Ti C Ti Al Ti C Ti C Ti Al Ti C Ti C Ti Al Ti C Ti C Ti Al Ti C Ti C Ti Al Ti C Ti C Ti Al Ti C Ti C Ti Al Ti C Ti C Ti Al Ti C Ti C Ti Al Ti C Ti C Ti Al Ti C Ti C Ti Al Ti C Ti C Ti Al Ti C Ti C Ti Al Ti C Ti C Ti", "substrate_atoms": 80, "positions_from_the_learned_potential_A": [[0.0, 0.41, 6.61], [0.98, 8.81, 6.93], [3.73, 0.08, 7.01], [5.11, 2.58, 7.29], [3.12, 2.03, 7.98], [0.06, 7.21, 8.02], [1.22, 0.8, 8.53], [2.2, 3.8, 8.87], [2.73, 9.2, 8.76], [4.95, 5.61, 9.18], [1.75, 7.03, 9.24], [0.0, 3.44, 9.34], [5.05, 8.65, 9.35], [4.03, 1.31, 9.77], [5.86, 0.15, 10.4], [2.99, 5.4, 10.23], [1.8, 9.46, 10.96], [0.74, 2.08, 11.31], [0.1, 7.22, 11.36], [4.04, 3.84, 11.53], [1.2, 5.17, 11.66], [3.01, 1.76, 11.85], [3.7, 6.89, 11.87], [4.74, 10.0, 12.19], [2.93, 8.84, 12.81], [0.0, 3.62, 12.81], [1.13, 7.68, 13.42], [2.17, 0.34, 13.75], [2.84, 5.52, 13.8], [4.74, 2.06, 13.98], [1.81, 3.41, 14.11], [5.77, 10.39, 14.29], [5.1, 5.13, 14.34], [4.06, 8.23, 14.66], [0.0, 7.07, 15.28], [2.93, 1.85, 15.28], [1.81, 5.91, 15.89], [0.76, 9.01, 16.22], [0.09, 3.75, 16.27], [4.06, 0.29, 16.45], [1.13, 1.64, 16.58], [3.03, 8.62, 16.76], [3.7, 3.37, 16.81], [4.74, 6.47, 17.13], [2.93, 5.3, 17.75], [0.0, 0.08, 17.75], [1.13, 4.14, 18.36], [2.17, 7.24, 18.69], [2.84, 1.99, 18.74], [4.74, 8.96, 18.92], [1.81, 10.31, 19.05], [5.77, 6.85, 19.23], [5.1, 1.6, 19.28], [4.06, 4.7, 19.6], [0.0, 3.54, 20.22], [2.93, 8.75, 20.22], [1.67, 2.22, 20.9], [0.78, 5.46, 21.22], [0.11, 0.18, 21.21], [4.12, 7.25, 21.41], [1.22, 8.62, 21.63], [3.08, 5.19, 21.74], [3.7, 10.3, 21.7], [4.72, 3.08, 22.07], [3.04, 1.79, 22.51], [0.05, 6.98, 22.78], [1.56, 0.56, 23.81], [2.3, 3.55, 23.99], [2.89, 8.87, 23.59], [4.68, 5.4, 23.78], [2.05, 6.7, 23.75], [5.71, 3.41, 24.21], [5.15, 8.74, 23.86], [4.47, 1.34, 24.28], [5.75, 10.23, 25.26], [2.99, 5.39, 25.24], [1.67, 9.64, 26.66], [0.3, 1.67, 26.69], [4.53, 4.13, 26.56], [2.64, 1.75, 25.66], [3.23, 6.97, 44.59], [3.23, 8.69, 42.33], [4.69, 7.81, 41.21], [3.22, 6.94, 39.91], [3.23, 8.68, 38.6], [4.7, 7.8, 37.48], [3.23, 6.92, 35.18], [4.7, 7.8, 32.88], [3.23, 8.67, 31.78], [3.24, 6.96, 30.44], [4.68, 7.81, 29.09], [3.21, 8.78, 27.85], [1.76, 9.58, 44.59], [1.76, 0.86, 42.33], [3.23, 10.42, 41.21], [1.76, 9.55, 39.91], [1.76, 0.85, 38.6], [3.23, 10.41, 37.48], [1.76, 9.53, 35.18], [3.23, 10.41, 32.88], [1.77, 0.85, 31.78], [1.78, 9.54, 30.47], [3.24, 10.41, 29.16], [1.69, 0.82, 28.14], [0.3, 6.97, 44.59], [0.29, 8.69, 42.33], [1.76, 7.81, 41.21], [0.29, 6.94, 39.91], [0.29, 8.68, 38.6], [1.76, 7.8, 37.48], [0.3, 6.92, 35.18], [1.76, 7.8, 32.88], [0.3, 8.67, 31.77], [0.29, 6.95, 30.45], [1.79, 7.83, 29.13], [0.35, 8.69, 28.04], [4.7, 9.58, 44.59], [4.69, 0.86, 42.33], [0.29, 10.42, 41.21], [4.69, 9.55, 39.91], [4.69, 0.85, 38.6], [0.29, 10.41, 37.48], [4.7, 9.53, 35.18], [0.3, 10.41, 32.88], [4.7, 0.85, 31.78], [4.68, 9.53, 30.45], [0.28, 10.41, 29.22], [4.75, 0.9, 28.1], [3.23, 1.75, 44.59], [3.23, 3.47, 42.33], [4.69, 2.6, 41.21], [3.22, 1.72, 39.91], [3.23, 3.46, 38.6], [4.7, 2.58, 37.48], [3.23, 1.71, 35.18], [4.7, 2.58, 32.88], [3.23, 3.46, 31.77], [3.23, 1.72, 30.46], [4.71, 2.62, 29.17], [3.26, 3.54, 28.07], [1.76, 4.36, 44.59], [1.76, 6.08, 42.33], [3.23, 5.2, 41.21], [1.76, 4.33, 39.91], [1.76, 6.07, 38.6], [3.23, 5.19, 37.48], [1.76, 4.32, 35.18], [3.23, 5.19, 32.88], [1.76, 6.07, 31.77], [1.76, 4.32, 30.45], [3.24, 5.22, 29.18], [1.76, 6.09, 28.11], [0.3, 1.75, 44.59], [0.29, 3.47, 42.33], [1.76, 2.6, 41.21], [0.29, 1.72, 39.91], [0.29, 3.46, 38.6], [1.76, 2.58, 37.48], [0.3, 1.71, 35.18], [1.76, 2.58, 32.88], [0.3, 3.47, 31.78], [0.3, 1.74, 30.49], [1.76, 2.61, 29.17], [0.28, 3.42, 27.9], [4.7, 4.36, 44.59], [4.69, 6.08, 42.33], [0.29, 5.2, 41.21], [4.69, 4.33, 39.91], [4.69, 6.07, 38.6], [0.29, 5.19, 37.48], [4.7, 4.32, 35.18], [0.3, 5.19, 32.88], [4.7, 6.07, 31.77], [4.71, 4.34, 30.47], [0.29, 5.19, 29.13], [4.7, 6.05, 28.0]], "relaxed_positions_A": [[0.0, 0.41, 6.61], [0.98, 8.81, 6.93], [3.73, 0.08, 7.01], [5.11, 2.58, 7.29], [3.12, 2.03, 7.98], [0.06, 7.21, 8.02], [1.22, 0.8, 8.53], [2.2, 3.8, 8.87], [2.73, 9.2, 8.76], [4.95, 5.61, 9.18], [1.75, 7.03, 9.24], [0.0, 3.44, 9.34], [5.05, 8.65, 9.35], [4.03, 1.31, 9.77], [5.86, 0.15, 10.4], [2.99, 5.4, 10.23], [1.8, 9.46, 10.96], [0.74, 2.08, 11.31], [0.1, 7.22, 11.36], [4.04, 3.84, 11.53], [1.2, 5.17, 11.66], [3.01, 1.76, 11.85], [3.7, 6.89, 11.87], [4.74, 10.0, 12.19], [2.93, 8.84, 12.81], [0.0, 3.62, 12.81], [1.13, 7.68, 13.42], [2.17, 0.34, 13.75], [2.84, 5.52, 13.8], [4.74, 2.06, 13.98], [1.81, 3.41, 14.11], [5.77, 10.39, 14.29], [5.1, 5.13, 14.34], [4.06, 8.23, 14.66], [0.0, 7.07, 15.28], [2.93, 1.85, 15.28], [1.81, 5.91, 15.89], [0.76, 9.01, 16.22], [0.09, 3.75, 16.27], [4.06, 0.29, 16.45], [1.13, 1.64, 16.58], [3.03, 8.62, 16.76], [3.7, 3.37, 16.81], [4.74, 6.47, 17.13], [2.93, 5.3, 17.75], [0.0, 0.08, 17.75], [1.13, 4.14, 18.36], [2.17, 7.24, 18.69], [2.84, 1.99, 18.74], [4.74, 8.96, 18.92], [1.81, 10.31, 19.05], [5.77, 6.85, 19.23], [5.1, 1.6, 19.28], [4.06, 4.7, 19.6], [0.0, 3.54, 20.22], [2.93, 8.75, 20.22], [1.71, 2.26, 20.88], [0.78, 5.48, 21.18], [0.12, 0.16, 21.3], [4.14, 7.26, 21.39], [1.19, 8.59, 21.56], [3.08, 5.19, 21.75], [3.69, 10.32, 21.67], [4.73, 3.1, 22.07], [3.05, 1.81, 22.51], [0.06, 6.98, 22.79], [1.56, 0.52, 23.73], [2.29, 3.6, 23.91], [2.93, 8.86, 23.59], [4.67, 5.43, 23.78], [2.08, 6.7, 23.67], [5.72, 3.46, 24.29], [5.18, 8.8, 23.8], [4.51, 1.36, 24.25], [5.81, 10.27, 25.23], [2.98, 5.41, 25.22], [1.62, 9.68, 26.68], [0.26, 1.67, 26.7], [4.38, 4.01, 26.48], [2.67, 1.8, 25.61], [3.17, 6.95, 44.57], [3.16, 8.67, 42.31], [4.63, 7.79, 41.19], [3.16, 6.92, 39.89], [3.16, 8.66, 38.58], [4.63, 7.78, 37.46], [3.16, 6.91, 35.16], [4.63, 7.78, 32.86], [3.17, 8.66, 31.75], [3.18, 6.94, 30.44], [4.62, 7.79, 29.08], [3.14, 8.75, 27.93], [1.7, 9.56, 44.57], [1.7, 0.84, 42.31], [3.16, 10.4, 41.19], [1.69, 9.53, 39.89], [1.7, 0.83, 38.58], [3.16, 10.39, 37.46], [1.7, 9.52, 35.16], [3.17, 10.39, 32.86], [1.7, 0.83, 31.76], [1.71, 9.53, 30.46], [3.18, 10.39, 29.16], [1.65, 0.81, 28.12], [0.23, 6.95, 44.57], [0.23, 8.67, 42.31], [1.69, 7.79, 41.19], [0.23, 6.92, 39.89], [0.23, 8.66, 38.58], [1.7, 7.78, 37.46], [0.23, 6.91, 35.16], [1.7, 7.78, 32.86], [0.23, 8.66, 31.75], [0.22, 6.93, 30.44], [1.71, 7.81, 29.12], [0.28, 8.68, 28.03], [4.63, 9.56, 44.57], [4.63, 0.84, 42.31], [0.23, 10.4, 41.19], [4.63, 9.53, 39.89], [4.63, 0.83, 38.58], [0.23, 10.39, 37.46], [4.63, 9.52, 35.16], [0.23, 10.39, 32.86], [4.63, 0.83, 31.76], [4.63, 9.52, 30.44], [0.22, 10.39, 29.2], [4.67, 0.88, 28.09], [3.17, 1.73, 44.57], [3.16, 3.45, 42.31], [4.63, 2.58, 41.19], [3.16, 1.7, 39.89], [3.16, 3.44, 38.58], [4.63, 2.56, 37.46], [3.16, 1.69, 35.16], [4.63, 2.56, 32.86], [3.17, 3.45, 31.76], [3.16, 1.71, 30.46], [4.64, 2.59, 29.17], [3.19, 3.49, 28.08], [1.7, 4.34, 44.57], [1.7, 6.06, 42.31], [3.16, 5.19, 41.19], [1.69, 4.31, 39.89], [1.7, 6.05, 38.58], [3.16, 5.17, 37.46], [1.7, 4.3, 35.16], [3.17, 5.17, 32.86], [1.7, 6.06, 31.75], [1.69, 4.31, 30.45], [3.18, 5.2, 29.15], [1.69, 6.05, 28.09], [0.23, 1.73, 44.57], [0.23, 3.45, 42.31], [1.69, 2.58, 41.19], [0.23, 1.7, 39.89], [0.23, 3.44, 38.58], [1.7, 2.56, 37.46], [0.23, 1.69, 35.16], [1.7, 2.56, 32.86], [0.23, 3.45, 31.76], [0.24, 1.72, 30.47], [1.69, 2.59, 29.16], [0.22, 3.4, 27.96], [4.63, 4.34, 44.57], [4.63, 6.06, 42.31], [0.23, 5.19, 41.19], [4.63, 4.31, 39.89], [4.63, 6.05, 38.58], [0.23, 5.17, 37.46], [4.63, 4.3, 35.16], [0.23, 5.17, 32.86], [4.64, 6.06, 31.75], [4.64, 4.32, 30.45], [0.22, 5.18, 29.12], [4.64, 6.05, 28.01]], "largest_force_eV_per_A": 0.063}, "notes_on_the_results": {"warnings": ["The slab of LaYO₃ carries a field, by which its levels are put 0.33 eV lower at the interface than in its middle. The values are less sure for that.", "LaYO₃'s bare levels, and so the dipole, are those of its partly filled plane, and may be far from a real surface's. So may the line-up, where the crystals hardly bond.", "The crystals have begun to react or mix, and the values include that. These atoms have lost at least half of their shortest bonds to their own crystal, and are bonded to the other: 1 O of LaYO₃ (from La to Ti)."]}, "run_times": ["structure search with the learned potential PET-MAD and D3 (176 atoms): 239 s on 16 vCPUs (AMD EPYC).", "r²SCAN+rVV10 potentials and edges of a bulk crystal in our DFT code (20 atoms): 8 s on 16 vCPUs (AMD EPYC).", "HSE06 band edges of a bulk crystal in our DFT code (20 atoms): 29 s on 60 vCPUs (AMD EPYC).", "r²SCAN+rVV10 relaxation of a slab in our DFT code (176 atoms): 3,904 s on 16 vCPUs (AMD EPYC).", "r²SCAN+rVV10 relaxation of a slab in our DFT code, 5 runs (80 to 176 atoms): 93 to 1,019 s each on 16 vCPUs (AMD EPYC, Intel Xeon).", "r²SCAN+rVV10 single point of a slab in our DFT code, 2 runs (176 atoms): 214 to 629 s each on 60 vCPUs (AMD EPYC, Intel Xeon).", "r²SCAN+rVV10 single point of a slab in our DFT code, 3 runs (80 to 96 atoms): 124 to 146 s each on 16 vCPUs (AMD EPYC, Intel Xeon)."]}